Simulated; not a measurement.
{"formula": "PdSi2", "space_group": "Cmce", "property": "surface energy and work function", "of": {"face": "(0 0 1)", "termination": "half a plane of Si, with Si at 0.59 Å beneath it as cut"}, "method": {"name": "r²SCAN on a slab", "program": "dft"}, "notes": ["The cut leaves half of one plane on each side, and a face that ends in a whole plane can have very different values.", "The cut breaks 24.9 Pd–Si (2.47 to 2.58 Å) bonds per nm², for the two new faces together.", "The slab is bare and stoichiometric. A learned potential (PET-OMat) chose its cut and starting positions, from which r²SCAN relaxed it."], "caution": "Some of these results are doubtful; see the notes after them.", "structure": {"cell": {"a": 11.125, "b": 5.776, "c": 5.762}, "sites": [["Pd", "8d", 0.1207, 0, 0], ["Si", "8e", 0.25, 0.2428, 0.25], ["Si", "8f", 0, 0.1469, 0.3523]], "relaxed_in": "r²SCAN", "starting_structure": "a guess, made by putting other elements into a known structure and scaling its cell", "slab": {"atoms": 48, "thickness_A": 11.5, "surface_cell": {"a": 5.78, "b": 11.13, "gamma": 90.0}}}, "values": {"surface_energy_J_per_m2": null, "work_function_eV": null}, "ground_state": {"method": "r²SCAN", "program": "dft", "energy_above_hull_meV_per_atom": 222, "magnetic_order": "none"}, "notes_on_the_results": {"notes": ["More than 3.5 Å below the face, neighbouring atoms move 0.5 Å against each other as the slab relaxes, so it may no longer be a piece of this crystal. So its figures are unreliable, and none is given as a value."], "on_the_method": {"known_error": "None applies, since it gives no value."}}, "run_times": {"this_property": ["The learned potential PET-OMat, first guess at the structure, which DFT may not use (12 atoms): 10 s on 4 vCPUs (AMD EPYC).", "The learned potential PET-OMat, screening and relaxations of candidate slabs, 4 runs (at most 112 atoms): from 72 s (1 face) to 13 min (14 faces) on 16 vCPUs (AMD EPYC), summing to 19 min.", "r²SCAN relaxation in a fixed cell, 6 runs (cell with vacuum): from 25 s (24 atoms, 49 k-points, 5 steps) to 98 s (48 atoms, 28 k-points, 9 steps) on 16 vCPUs (AMD EPYC), summing to 4.3 min.", "r²SCAN single point, 10 runs: from 17 s (12 atoms, 1,200 k-points) to 63 s (36 atoms, 90 k-points, cell with vacuum) on 16 vCPUs (AMD EPYC), summing to 5.5 min.", "Together these used 7.7 vCPU-hours.", "These runs were for 6 cuts of its faces together."]}}